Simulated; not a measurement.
{"formula": "Ag2HgSiS4", "space_group": "Pmn2_1", "property": "Raman spectrum", "method": {"name": "harmonic modes at Γ, from force constants, Born charges and Raman tensors by perturbation theory in r²SCAN, with Placzek's formula for a powder's areas at 532 nm and 300 K, off resonance", "program": "The DFT code, with our own scripts for the modes, their symmetries and their areas", "known_error": "In our tests on 40 insulators, half of 110 measured Raman lines were met within 1.4%, and nine in ten within 7%; the line of largest area was the one that is measured strongest in 8 of 10 crystals (whose spectra we took from memory), and no efficiency was set against a measured one."}, "notes": ["Strongest means of largest area. Widths aren't calculated, and a narrow line may stand taller.", "Only a few kinds of bond are examined in naming a mode's motion, so it may also stretch others.", "Stability away from Γ wasn't calculated.", "The values leave out spin–orbit coupling.", "The remaining notes are on the crystal's structure and ground state.", "r²SCAN puts Cu's and Ag's filled d levels too high, so such a compound's gap is typically 0.6 to 1.1 eV too narrow, and can close."], "caution": "Some of these results are doubtful; see the notes after them.", "values": {"lines_allowed_by_symmetry": 45, "strongest_line_cm-1": 260, "strongest_line_percent_of_area": 19, "strongest_line_efficiency_1e-9_per_cm_per_sr": 1300, "total_efficiency_1e-9_per_cm_per_sr": 6800, "lines": [{"frequency_cm-1": 23, "symmetry": "B1", "area_percent_of_strongest": null, "kinetic_energy_and_motion": "Hg 50%, Ag 42%"}, {"frequency_cm-1": 27, "symmetry": "A2", "area_percent_of_strongest": null, "kinetic_energy_and_motion": "Hg 72%, Ag 18%"}, {"frequency_cm-1": 28, "symmetry": "A1", "area_percent_of_strongest": null, "kinetic_energy_and_motion": "Hg 47%, Ag 43%"}, {"frequency_cm-1": 31, "symmetry": "A2", "area_percent_of_strongest": null, "kinetic_energy_and_motion": "Ag 74%"}, {"frequency_cm-1": 33, "symmetry": "B2", "area_percent_of_strongest": null, "kinetic_energy_and_motion": "Hg 57%, Ag 36%"}, {"frequency_cm-1": 38, "symmetry": "A1", "area_percent_of_strongest": null, "kinetic_energy_and_motion": "Hg 53%, Ag 39%"}, {"frequency_cm-1": 47, "symmetry": "A2", "area_percent_of_strongest": null, "kinetic_energy_and_motion": "Ag 92%"}, {"frequency_cm-1": 51, "symmetry": "B1", "area_percent_of_strongest": "<1", "kinetic_energy_and_motion": "Ag 91%"}, {"frequency_cm-1": 54, "symmetry": "B2", "area_percent_of_strongest": 11, "kinetic_energy_and_motion": "Hg 65%, Ag 25%"}, {"frequency_cm-1": 60, "symmetry": "A1", "area_percent_of_strongest": 40, "kinetic_energy_and_motion": "Ag 72%, Hg 21%"}, {"frequency_cm-1": 62, "symmetry": "B2", "area_percent_of_strongest": "<1", "kinetic_energy_and_motion": "Ag 81%"}, {"frequency_cm-1": 68, "symmetry": "A2", "area_percent_of_strongest": 2, "kinetic_energy_and_motion": "Ag 88%"}, {"frequency_cm-1": 68, "symmetry": "A1", "area_percent_of_strongest": 13, "kinetic_energy_and_motion": "Ag 57%, Hg 30%"}, {"frequency_cm-1": 72, "symmetry": "B1", "area_percent_of_strongest": 9, "kinetic_energy_and_motion": "Ag 91%"}, {"frequency_cm-1": 83, "symmetry": "B2", "area_percent_of_strongest": "<1", "kinetic_energy_and_motion": "Ag 75%, Hg 23%"}, {"frequency_cm-1": 119, "symmetry": "B1", "area_percent_of_strongest": 28, "kinetic_energy_and_motion": "S 55%, Ag 21%; shifts SiS₄ groups"}, {"frequency_cm-1": 132, "symmetry": "B2", "area_percent_of_strongest": 13, "kinetic_energy_and_motion": "S 51%, Ag 26%, Si 18%; shifts SiS₄ groups"}, {"frequency_cm-1": 147, "symmetry": "A1", "area_percent_of_strongest": 25, "kinetic_energy_and_motion": "S 52%, Ag 26%, Si 17%; shifts SiS₄ groups"}, {"frequency_cm-1": 155, "symmetry": "A2", "area_percent_of_strongest": 3, "kinetic_energy_and_motion": "S 67%, Si 24%; shifts SiS₄ groups"}, {"frequency_cm-1": 170, "symmetry": "A1", "area_percent_of_strongest": 50, "kinetic_energy_and_motion": "S 55%, Si 26%, Ag 18%; shifts SiS₄ groups"}, {"frequency_cm-1": 176, "symmetry": "A2", "area_percent_of_strongest": 29, "kinetic_energy_and_motion": "S 87%; turns SiS₄ groups"}, {"frequency_cm-1": 184, "symmetry": "B2", "area_percent_of_strongest": 2, "kinetic_energy_and_motion": "S 62%, Si 24%; shifts SiS₄ groups"}, {"frequency_cm-1": 206, "symmetry": "B1", "area_percent_of_strongest": 5, "kinetic_energy_and_motion": "S 91%; turns SiS₄ groups"}, {"frequency_cm-1": 208, "symmetry": "A2", "area_percent_of_strongest": "<1", "kinetic_energy_and_motion": "S 94%; turns SiS₄ groups"}, {"frequency_cm-1": 212, "symmetry": "A1", "area_percent_of_strongest": 70, "kinetic_energy_and_motion": "S 93%; turns SiS₄ groups"}, {"frequency_cm-1": 221, "symmetry": "B1", "area_percent_of_strongest": "<1", "kinetic_energy_and_motion": "S 100%; turns SiS₄ groups"}, {"frequency_cm-1": 227, "symmetry": "B2", "area_percent_of_strongest": 4, "kinetic_energy_and_motion": "S 91%; turns SiS₄ groups"}, {"frequency_cm-1": 245, "symmetry": "A2", "area_percent_of_strongest": 7, "kinetic_energy_and_motion": "S 91%; bends SiS₄ groups"}, {"frequency_cm-1": 250, "symmetry": "B1", "area_percent_of_strongest": 2, "kinetic_energy_and_motion": "S 86%; bends SiS₄ groups"}, {"frequency_cm-1": 260, "symmetry": "A1", "area_percent_of_strongest": 100, "kinetic_energy_and_motion": "S 97%; bends SiS₄ groups"}, {"frequency_cm-1": 263, "symmetry": "B1", "area_percent_of_strongest": 3, "kinetic_energy_and_motion": "S 86%; bends SiS₄ groups"}, {"frequency_cm-1": 264, "symmetry": "B2", "area_percent_of_strongest": 2, "kinetic_energy_and_motion": "S 96%; bends SiS₄ groups"}, {"frequency_cm-1": 272, "symmetry": "A2", "area_percent_of_strongest": "<1", "kinetic_energy_and_motion": "S 88%; bends SiS₄ groups"}, {"frequency_cm-1": 277, "symmetry": "B2", "area_percent_of_strongest": 2, "kinetic_energy_and_motion": "S 88%; bends SiS₄ groups"}, {"frequency_cm-1": 278, "symmetry": "A1", "area_percent_of_strongest": 7, "kinetic_energy_and_motion": "S 86%; bends SiS₄ groups"}, {"frequency_cm-1": 285, "symmetry": "B2", "area_percent_of_strongest": "<1", "kinetic_energy_and_motion": "S 92%; bends SiS₄ groups"}, {"frequency_cm-1": 290, "symmetry": "A1", "area_percent_of_strongest": 50, "kinetic_energy_and_motion": "S 90%; bends SiS₄ groups"}, {"frequency_cm-1": 386, "symmetry": "B2", "area_percent_of_strongest": "<1", "kinetic_energy_and_motion": "S 100%; stretches Si–S symmetrically"}, {"frequency_cm-1": 389, "symmetry": "A1", "area_percent_of_strongest": 38, "kinetic_energy_and_motion": "S 100%; stretches Si–S symmetrically"}, {"frequency_cm-1": 474, "symmetry": "B1", "area_percent_of_strongest": "<1", "kinetic_energy_and_motion": "Si 63%, S 37%; stretches Si–S antisymmetrically"}, {"frequency_cm-1": 483, "symmetry": "A2", "area_percent_of_strongest": "<1", "kinetic_energy_and_motion": "Si 62%, S 38%; stretches Si–S antisymmetrically"}, {"frequency_cm-1": 485, "symmetry": "A1", "area_percent_of_strongest": "<1", "kinetic_energy_and_motion": "Si 61%, S 39%; stretches Si–S antisymmetrically"}, {"frequency_cm-1": 497, "symmetry": "A1", "area_percent_of_strongest": "<1", "kinetic_energy_and_motion": "Si 63%, S 37%; stretches Si–S antisymmetrically"}, {"frequency_cm-1": 505, "symmetry": "B2", "area_percent_of_strongest": "<1", "kinetic_energy_and_motion": "Si 64%, S 36%; stretches Si–S antisymmetrically"}, {"frequency_cm-1": 514, "symmetry": "B2", "area_percent_of_strongest": "<1", "kinetic_energy_and_motion": "Si 64%, S 36%; stretches Si–S antisymmetrically"}], "optical_modes_by_where_symmetry_allows_them": {"Raman": "10A2", "Raman and infrared": "13A1 + 9B1 + 13B2"}, "mean_electronic_permittivity": 6.65}, "structure": {"cell": {"a": 7.665, "b": 7.04, "c": 6.636}, "sites": [["Ag", "4b", 0.2412, 0.1707, 0], ["Hg", "2a", 0, 0.3673, 0.4858], ["Si", "2a", 0, 0.6756, 0.9825], ["S", "2a", 0, 0.3913, 0.8726], ["S", "2a", 0, 0.6852, 0.3037], ["S", "4b", 0.2252, 0.827, 0.8778]], "relaxed_in": "r²SCAN", "starting_structure": "a guess, made by putting other elements into another crystal's structure, and relaxing or resizing it with learned potentials"}, "ground_state": {"method": "r²SCAN", "program": "dft", "energy_above_hull_meV_per_atom": 0, "magnetic_order": "none"}, "notes_on_the_results": {"notes": ["Its lines under 50 cm⁻¹ aren't counted among the strongest, in the shares or in the efficiencies. They lie close to the laser's own line, and their areas go nearly as the inverse square of an unsure frequency. As calculated, and in percent of the strongest line above 50 cm⁻¹, those areas are 4 at 23, 21 at 27, 70 at 28, 24 at 31, 6 at 33, 5 at 38 and 4 at 47 cm⁻¹.", "The line at 212 cm⁻¹ is 70% as strong as the strongest, so the calculation's error could make them change places.", "In the vibration at 260 cm⁻¹, with the largest move of an atom taken as 0.1 Å, the first-order changes of length include −0.01 to +0.05 Å for Ag–S (2.52 to 2.58 Å long, and changing most at 2.56) and −0.10 to +0.04 Å for Hg–S (2.54 to 2.61 Å long, and changing most at 2.57).", "For the three strongest lines above 50 cm⁻¹, the sites with at least 15% of the kinetic energy are: S3 (62%) and S1 (33%) in the A1 line at 260 cm⁻¹; S2 (58%) and S3 (30%) in the A1 line at 212 cm⁻¹; S3 (28%), Si (26%), S1 (25%) and Ag (18%) in the A1 line at 170 cm⁻¹. An element's sites are numbered in the structure's order.", "With a least direct gap of only 0.94 eV in r²SCAN, the Raman strengths are rough, and in our test a gap of 1.2 eV gave ZnO the wrong strongest line. They grow fast as a gap narrows, so any error in the gap shows in them, and a laser of 2.33 eV that is near the real gap, or above it, gives other strengths, by resonance.", "Polar modes are given at their transverse frequencies, with only the Raman area that is scattered within about 15 cm⁻¹ of those. Their longitudinal and oblique waves scatter at other frequencies, up to 534 cm⁻¹, and are left out of the lines, the total and the shares."]}, "run_times": {"this_property": ["r²SCAN DFPT Γ-point phonons, permittivity and Born charges with their ground state (16 atoms, 72 k-points, 294-point k-mesh for the density and further k-points of its own for the field's response): 4.0 min on 16 vCPUs (AMD EPYC).", "r²SCAN DFPT Γ-point phonons with their ground state (16 atoms, 250 k-points): 3.8 min on 16 vCPUs (AMD EPYC).", "r²SCAN DFPT Raman tensors and χ⁽²⁾ with their ground state (16 atoms, 48 k-points, 448-point k-mesh for the density and further k-points of its own for the field's response): 12 min on 16 vCPUs (AMD EPYC).", "Together these used 5.4 vCPU-hours."]}}